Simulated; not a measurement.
{"formula": "Sr5Ta5O17", "space_group": "Pnnm", "property": "phonon spectrum", "method": {"name": "harmonic phonons by finite displacements in r²SCAN", "program": "Our DFT code for the forces and phonopy 4.13 for the interpolation, with our own scripts for the force constants and sums", "known_error": "In our tests of r²SCAN, 11 of 136 crystals with a measured structure had an imaginary mode, and in 7 crystals whose lowest mode was at 20i to 73i cm⁻¹, VASP's lay within 9 cm⁻¹ of it."}, "notes": ["The force constants are from frozen waves at 8 distinct wavevectors, on a superlattice that is at least 7 Å across. The softest waves were calculated again with more k-points.", "The electrons are smeared by 0.15 eV, which weakens any anomaly that comes from the Fermi surface.", "The zone's boundary is listed only where a wave doubles the cell.", "In a metal an imaginary mode can depend on the functional: in our test on a compound without moments, one of about 70i cm⁻¹ in r²SCAN was a real 75 in PBEsol.", "The k-points can move a metal's low modes far: in our tests a denser mesh raised one by half in one metal, and made a large imaginary one real in another.", "The dispersion's lines are in the reciprocal axes of the conventional cell, and run from Γ up to the wave that doubles the primitive cell. A point with * is interpolated, which is least sure for the lowest branches, and can make a real mode imaginary. On a superlattice under 10 Å across, a low mode with * can be off by half or more, as one was in our test of HfVGe. Only the lowest and the highest modes are listed, and … stands for the rest.", "A negative frequency is an imaginary one.", "Wavevectors q are in the reciprocal axes of the conventional cell.", "The values leave out spin–orbit coupling."], "caution": "Some of these results are doubtful; see the notes after them.", "structure": {"cell": {"a": 5.676, "b": 32.953, "c": 3.99}, "sites": [["Sr", "2a", 0, 0, 0], ["Sr", "4g", 0.0194, 0.2194, 0], ["Sr", "4g", 0.4913, 0.0901, 0], ["Ta", "2c", 0, 0.5, 0], ["Ta", "4g", 0.0073, 0.3245, 0], ["Ta", "4g", 0.5013, 0.5887, 0], ["O", "2d", 0, 0.5, 0.5], ["O", "4g", -0.003, 0.0835, 0], ["O", "4g", 0.2221, 0.716, 0], ["O", "4g", 0.2208, 0.3779, 0], ["O", "4g", 0.2363, 0.5451, 0], ["O", "4g", 0.2545, 0.6277, 0], ["O", "4g", 0.2576, 0.2883, 0], ["O", "4g", 0.2725, 0.4612, 0], ["O", "4g", 0.5001, 0.8321, 0]], "relaxed_in": "r²SCAN", "starting_structure": "a guess, made by putting other elements into another crystal's structure, and relaxing or resizing it with learned potentials"}, "values": {"has_imaginary_modes": true, "most_imaginary_frequency_cm-1": -25, "most_imaginary_at": "q = (0, 0, 1/2)", "highest_frequency_cm-1": 884, "optical_frequencies_at_gamma_cm-1": [20, 28, 28, 34, 35, 45, 49, 51, 53, 61, 62, 68, 71, 77, 81, 84, 84, 86, 88, 95, 101, 101, 102, 105, 106, 107, 107, 107, 110, 112, 115, 121, 121, 121, 121, 121, 126, 128, 131, 131, 131, 132, 132, 134, 138, 140, 140, 142, 142, 151, 159, 159, 162, 167, 169, 181, 186, 193, 196, 206, 207, 215, 222, 224, 230, 232, 234, 238, 241, 244, 245, 250, 251, 251, 255, 260, 261, 261, 266, 279, 281, 289, 290, 296, 297, 298, 299, 304, 304, 310, 311, 316, 320, 323, 327, 329, 329, 330, 330, 331, 338, 339, 343, 345, 349, 352, 355, 355, 357, 357, 357, 366, 367, 372, 373, 380, 406, 420, 430, 435, 435, 446, 449, 454, 456, 539, 539, 540, 540, 570, 571, 578, 579, 583, 583, 583, 587, 590, 594, 597, 600, 605, 609, 628, 628, 660, 675, 676, 702, 703, 704, 710, 747, 818, 821, 851, 851, 852, 852], "frequencies_at_zone_boundary_cm-1": {"q = (0, 0, 1/2)": [-25, -25, 50, 50, 52, 52, 78, 78, 79, 79, 86, 86, 88, 88, 102, 102, 104, 104, 105, 105, 107, 107, 110, 110, 117, 117, 118, 118, 121, 121, 123, 123, 123, 123, 127, 127, 134, 134, 137, 137, 140, 140, 161, 161, 161, 161, 168, 168, 172, 172, 175, 175, 178, 178, 184, 184, 195, 195, 200, 200, 204, 204, 208, 208, 216, 216, 218, 218, 221, 221, 222, 222, 234, 234, 240, 240, 240, 240, 247, 247, 253, 253, 266, 266, 269, 269, 279, 279, 288, 288, 304, 304, 310, 310, 310, 310, 334, 334, 342, 342, 381, 381, 382, 382, 394, 394, 398, 398, 409, 409, 415, 415, 425, 425, 428, 428, 433, 433, 436, 436, 443, 443, 454, 454, 466, 466, 466, 466, 553, 553, 569, 569, 582, 582, 608, 608, 609, 609, 625, 625, 647, 647, 669, 669, 689, 689, 690, 690, 700, 700, 700, 700, 744, 744, 803, 803, 830, 830, 882, 882, 884, 884], "q = (0, 1/2, 1/2)": [-25, -25, 50, 50, 52, 52, 78, 78, 78, 78, 86, 86, 88, 88, 102, 102, 104, 104, 105, 105, 107, 107, 110, 110, 117, 117, 117, 117, 122, 122, 122, 122, 123, 123, 127, 127, 134, 134, 137, 137, 140, 140, 160, 160, 163, 163, 168, 168, 172, 172, 175, 175, 177, 177, 183, 183, 195, 195, 200, 200, 204, 204, 209, 209, 214, 214, 219, 219, 221, 221, 222, 222, 233, 233, 238, 238, 242, 242, 248, 248, 252, 252, 266, 266, 269, 269, 279, 279, 287, 287, 306, 306, 308, 308, 310, 310, 334, 334, 343, 343, 381, 381, 382, 382, 394, 394, 398, 398, 409, 409, 415, 415, 425, 425, 428, 428, 433, 433, 436, 436, 443, 443, 454, 454, 466, 466, 466, 466, 553, 553, 569, 569, 582, 582, 608, 608, 609, 609, 625, 625, 647, 647, 669, 669, 689, 689, 690, 690, 700, 700, 700, 700, 744, 744, 803, 803, 830, 830, 882, 882, 884, 884], "q = (0, 1/2, 0)": [12, 12, 16, 16, 23, 23, 35, 35, 44, 44, 52, 52, 66, 66, 73, 73, 74, 74, 84, 84, 84, 84, 101, 101, 103, 103, 105, 105, 107, 107, 108, 108, 113, 113, 120, 120, 121, 121, 124, 124, 131, 131, 131, 131, 132, 132, 134, 134, 140, 140, 141, 141, 156, 156, 161, 161, 168, 168, 184, 184, 195, 195, 207, 207, 217, 217, 228, 228, 233, 233, 240, 240, 245, 245, 251, 251, 252, 252, 261, 261, 266, 266, 280, 280, 289, 289, 296, 296, 298, 298, 304, 304, 310, 310, 318, 318, 326, 326, 328, 328, 330, 330, 335, 335, 339, 339, 346, 346, 355, 355, 355, 355, 357, 357, 366, 366, 373, 373, 392, 392, 427, 427, 435, 435, 447, 447, 455, 455, 539, 539, 540, 540, 571, 571, 578, 578, 583, 583, 585, 585, 590, 590, 602, 602, 604, 604, 628, 628, 675, 675, 675, 675, 703, 703, 735, 735, 819, 819, 851, 851, 852, 852], "q = (1/2, 0, 1/2)": [60, 60, 67, 67, 73, 73, 78, 78, 85, 85, 89, 89, 94, 94, 98, 98, 102, 102, 103, 103, 106, 106, 110, 110, 112, 112, 113, 113, 113, 113, 121, 121, 125, 125, 131, 131, 140, 140, 146, 146, 147, 147, 154, 154, 155, 155, 160, 160, 168, 168, 189, 189, 194, 194, 203, 203, 205, 205, 205, 205, 213, 213, 215, 215, 222, 222, 224, 224, 225, 225, 245, 245, 247, 247, 250, 250, 258, 258, 261, 261, 286, 286, 295, 295, 297, 297, 301, 301, 309, 309, 323, 323, 344, 344, 352, 352, 358, 358, 364, 364, 376, 376, 379, 379, 384, 384, 388, 388, 390, 390, 395, 395, 401, 401, 422, 422, 422, 422, 439, 439, 440, 440, 448, 448, 456, 456, 456, 456, 534, 534, 544, 544, 570, 570, 621, 621, 631, 631, 648, 648, 649, 649, 673, 673, 674, 674, 684, 684, 718, 718, 718, 718, 774, 774, 817, 817, 820, 820, 873, 873, 873, 873], "q = (1/2, 1/2, 1/2)": [60, 60, 66, 66, 75, 75, 79, 79, 84, 84, 87, 87, 94, 94, 98, 98, 101, 101, 105, 105, 107, 107, 108, 108, 112, 112, 113, 113, 114, 114, 121, 121, 125, 125, 131, 131, 138, 138, 146, 146, 147, 147, 154, 154, 155, 155, 160, 160, 168, 168, 189, 189, 194, 194, 203, 203, 205, 205, 206, 206, 212, 212, 215, 215, 222, 222, 224, 224, 225, 225, 245, 245, 246, 246, 251, 251, 257, 257, 261, 261, 286, 286, 295, 295, 298, 298, 300, 300, 308, 308, 323, 323, 344, 344, 353, 353, 355, 355, 365, 365, 376, 376, 380, 380, 383, 383, 389, 389, 390, 390, 394, 394, 401, 401, 422, 422, 422, 422, 439, 439, 440, 440, 448, 448, 456, 456, 456, 456, 534, 534, 544, 544, 570, 570, 621, 621, 631, 631, 648, 648, 649, 649, 673, 673, 674, 674, 684, 684, 718, 718, 718, 718, 774, 774, 817, 817, 820, 820, 873, 873, 873, 873], "q = (1/2, 0, 0)": [64, 64, 66, 66, 71, 71, 71, 71, 83, 83, 86, 86, 87, 87, 92, 92, 100, 100, 101, 101, 104, 104, 106, 106, 110, 110, 111, 111, 115, 115, 115, 115, 116, 116, 118, 118, 120, 120, 122, 122, 127, 127, 134, 134, 140, 140, 148, 148, 151, 151, 158, 158, 159, 159, 170, 170, 178, 178, 183, 183, 210, 210, 215, 215, 234, 234, 237, 237, 245, 245, 248, 248, 248, 248, 276, 276, 278, 278, 281, 281, 287, 287, 291, 291, 302, 302, 303, 303, 306, 306, 308, 308, 312, 312, 316, 316, 320, 320, 324, 324, 331, 331, 331, 331, 342, 342, 343, 343, 350, 350, 357, 357, 357, 357, 388, 388, 389, 389, 399, 399, 399, 399, 419, 419, 436, 436, 440, 440, 542, 542, 542, 542, 551, 551, 564, 564, 566, 566, 581, 581, 581, 581, 624, 624, 642, 642, 647, 647, 673, 673, 698, 698, 726, 726, 778, 778, 779, 779, 840, 840, 840, 840], "q = (1/2, 1/2, 0)": [64, 64, 66, 66, 71, 71, 71, 71, 83, 83, 86, 86, 87, 87, 92, 92, 100, 100, 101, 101, 103, 103, 107, 107, 108, 108, 111, 111, 115, 115, 116, 116, 116, 116, 117, 117, 120, 120, 122, 122, 127, 127, 134, 134, 141, 141, 148, 148, 151, 151, 158, 158, 159, 159, 170, 170, 178, 178, 183, 183, 210, 210, 214, 214, 234, 234, 237, 237, 245, 245, 248, 248, 248, 248, 276, 276, 278, 278, 281, 281, 287, 287, 291, 291, 302, 302, 303, 303, 306, 306, 308, 308, 312, 312, 316, 316, 320, 320, 324, 324, 331, 331, 331, 331, 342, 342, 343, 343, 350, 350, 357, 357, 357, 357, 388, 388, 389, 389, 399, 399, 399, 399, 419, 419, 436, 436, 440, 440, 542, 542, 542, 542, 552, 552, 564, 564, 566, 566, 581, 581, 581, 581, 624, 624, 642, 642, 646, 646, 674, 674, 698, 698, 726, 726, 778, 778, 779, 779, 840, 840, 840, 840]}, "dispersion_cm-1": {"(ζ, 0, 0)": {"ζ = 0": [0, 0, 0, 20, 28, 28, 34, 35, 45, 49, 51, 53, 61, 62, 68, 71, 77, "…", 821, 851, 851, 852, 852], "ζ = 1/4*": [39, 44, 50, 50, 55, 55, 61, 63, 67, 69, 69, 72, 77, 78, 87, "…", 790, 849, 850, 853, 854], "ζ = 1/2": [64, 64, 66, 66, 71, 71, 71, 71, 83, 83, 86, 86, 87, 87, 92, 92, 100, 100, 101, 101, 104, 104, 106, 106, 110, 110, 111, 111, 115, 115, "…", 726, 726, 778, 778, 779, 779, 840, 840, 840, 840]}, "(0, ζ, 0)": {"ζ = 0": [0, 0, 0, 20, 28, 28, 34, 35, 45, 49, 51, 53, 61, 62, 68, 71, 77, "…", 821, 851, 851, 852, 852], "ζ = 1/4*": [6, 8, 12, 17, 23, 31, 32, 38, 40, 49, 51, 53, 64, 65, 68, "…", 820, 851, 851, 852, 852], "ζ = 1/2": [12, 12, 16, 16, 23, 23, 35, 35, 44, 44, 52, 52, 66, 66, 73, 73, 74, 74, 84, 84, 84, 84, 101, 101, 103, 103, 105, 105, 107, 107, "…", 703, 703, 735, 735, 819, 819, 851, 851, 852, 852]}, "(0, 0, ζ)": {"ζ = 0": [0, 0, 0, 20, 28, 28, 34, 35, 45, 49, 51, 53, 61, 62, 68, 71, 77, "…", 821, 851, 851, 852, 852], "ζ = 1/4*": [55, 62, 62, 65, 65, 68, 72, 73, 77, 78, 87, 90, 92, 93, 96, 97, "…", 801, 855, 855, 856, 857], "ζ = 1/2": [-25, -25, 50, 50, 52, 52, 78, 78, 79, 79, 87, 87, 88, 88, 102, 102, 104, 104, 105, 105, 107, 107, 110, 110, 117, 117, 118, 118, 121, 121, "…", 744, 744, 803, 803, 830, 830, 882, 882, 884, 884]}}, "density_of_states": {"bin_width_cm-1": 50, "percent_of_modes": [1, 10, 16, 10, 8, 9, 8, 8, 7, 1, 1, 5, 4, 3, 3, 2, 1, 2], "percent_imaginary": "<0.1"}, "mean_frequency_cm-1": null, "zero_point_energy_meV_per_atom": null, "vibrational_entropy_J_per_K_mol_atoms": null, "isochoric_heat_capacity_J_per_K_mol_atoms": null}, "ground_state": {"method": "r²SCAN", "program": "our DFT code", "energy_above_hull_meV_per_atom": 8, "magnetic_order": "none"}, "notes_on_the_results": {"notes": ["There are imaginary modes at 2 of the 8 wavevectors that were calculated. The lowest calculated mode is 25i cm⁻¹ at q = (0, 0, 1/2). It has 79% of its kinetic energy on O and 21% on Sr. O moves furthest. So the crystal, as calculated, would distort at 0 K, unless zero-point motion prevents it. Heat can make such a structure stable, which harmonic phonons can't show.", "The sums over the modes don't count as values, since they need every mode to be real. With every imaginary mode taken as a real one of the same size, the sums over the zone give a mean frequency of 323 cm⁻¹, a zero-point energy of 60.0 meV per atom, and at 298 K an entropy of 22.9 and a heat capacity of 19.8 J/(K·mol of atoms). The lowest gap in the spectrum runs from 466 to 534 cm⁻¹.", "It's calculated as a metal, without LO–TO splitting, so if the real crystal has a gap, the top of each band of modes may be too low.", "The remaining notes are on the crystal's structure and ground state.", "The ground state's Fermi level lies about 0.4 eV above a gap of about 3.3 eV, with 2 electrons between them for every 54 atoms. A functional without exact exchange, or a high symmetry, can spread out a carrier that the real crystal traps."]}, "run_times": {"this_property": ["Our DFT code, r²SCAN single point, 297 runs: from 66 s (54 atoms, 128 k-points) to 11 min (108 atoms, 120 k-points) on 16 vCPUs, summing to 22 h.", "phonopy, phonon spectrum and thermal properties from given force constants (54 atoms): 4 s on 4 vCPUs (AMD EPYC).", "phonopy, phonon density of states from given force constants (54 atoms): 2 s on 4 vCPUs (AMD EPYC).", "phonopy, phonon dispersion from given force constants (54 atoms): 2 s on 4 vCPUs (AMD EPYC).", "Together these used 349 vCPU-hours."]}}